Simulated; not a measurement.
{"series": "Vacancies, alone or with a guest, diffusing along the coherent interface of C54 TiSi2(001) with O-terminated α-quartz SiO2(0001)", "what_changes": "the moving element", "about": "These values are gathered from the members' own records, and the series may have further members that aren't given here. A pair of members is compared in the methods that have both. The methods disagree on it if two put it in opposite orders, each by more than any stated margin, and it's otherwise too close to tell if one is within that margin. Signs are counted likewise. A percentage is null where the mean size is within the margin. Agreement between methods doesn't show that they're right.", "quantities": [{"quantity": "migration barrier in the easiest direction, in eV", "methods_and_checks": ["r²SCAN forms and saddles in the DFT code, from a learned potential's search, with the other methods as single points on those structures, scaled to their own lattices. They're at 0 K, with one defect in a small periodic cell. Each migration barrier counts from the lowest state in its own cell, so an interface that binds the mover can have a higher one than the crystal and still carry more. A migration barrier leaves out the cost of forming the defect. Antisites weren't sought beside a guest, while one of the host's own defects stands for any small group that was found with that atom less or more. Guests weren't tried inside the liner or cap. This sort missed its lab check, of activation energies along wires' interfaces. Differences between liners or caps were off by 0.39 eV, or 128% of their measured size. Real liners and caps are often amorphous, and ours are crystals."], "members": [{"member": "C in place of Si, with one Si vacancy", "note": "For C in place of Si, with one Si vacancy, at the interface: in its lowest form the two sides have sheared by 0.4 Å, which one defect couldn't do to a wide interface, so its energy depends on the cell's coverage.", "r²SCAN": 2.5, "PBEsol": 2.47, "RPBE": 2.38}, {"member": "Al in place of Si, with one Si vacancy", "r²SCAN": 2.06, "PBEsol": 1.64, "RPBE": 1.91}, {"member": "the Si vacancy", "r²SCAN": 1.25, "PBEsol": 1.37, "RPBE": 1.28}, {"member": "P in place of Si, with one Si vacancy", "r²SCAN": 2.08, "PBEsol": 2.11, "RPBE": 2.06}, {"member": "S in place of Si, with one Si vacancy", "note": "For S in place of Si, with one Si vacancy, at the interface: its highest hop along [110] moves 5 atoms at once, by 7.2 Å in all, in a cell only 8.2 Å wide, so its barrier may depend on that width.", "r²SCAN": 2.26, "PBEsol": 2.14, "RPBE": 2.15}, {"member": "Cl in place of Si, with one Si vacancy", "r²SCAN": 2.7, "PBEsol": 2.29, "RPBE": 2.39}, {"member": "the Ti vacancy", "r²SCAN": 2.72, "PBEsol": 2.53, "RPBE": 2.47}, {"member": "Cu in place of Si, with one Si vacancy", "note": "For Cu in place of Si, with one Si vacancy, at the interface: its highest hop along [110] moves 5 atoms at once, by 9.5 Å in all, in a cell only 8.2 Å wide, so its barrier may depend on that width.", "r²SCAN": 2.22, "PBEsol": 2.35, "RPBE": 2.13}, {"member": "As in place of Si, with one Si vacancy", "r²SCAN": 1.67, "PBEsol": 1.68, "RPBE": 1.61}, {"member": "Sb in place of Si, with one Si vacancy", "r²SCAN": 2.11, "PBEsol": 2.47, "RPBE": 2.23}], "agreement": {"margin": 0.05, "all methods": {"on_each_member's_sign": {"agree": 10, "disagree": 0}, "on_each_pair's_order": {"agree": 32, "disagree": 5, "too_close_to_tell": 8}}, "PBEsol against r²SCAN": {"on_each_member's_sign": {"agree": 10, "disagree": 0}, "on_each_pair's_order": {"agree": 32, "disagree": 5, "too_close_to_tell": 8}, "mean_difference": -0.052, "mean_absolute_difference_as_percent_of_the_mean_size": 8.4, "mean_absolute_difference_in_changes_between_members_as_percent_of_their_mean_size": 55.1}, "RPBE against r²SCAN": {"on_each_member's_sign": {"agree": 10, "disagree": 0}, "on_each_pair's_order": {"agree": 37, "disagree": 2, "too_close_to_tell": 6}, "mean_difference": -0.096, "mean_absolute_difference_as_percent_of_the_mean_size": 5.8, "mean_absolute_difference_in_changes_between_members_as_percent_of_their_mean_size": 28.7}}}, {"quantity": "segregation energy of the lowest state, in eV (negative where it's bound)", "methods_and_checks": ["r²SCAN forms and saddles in the DFT code, from a learned potential's search, with the other methods as single points on those structures, scaled to their own lattices. They're at 0 K, with one defect in a small periodic cell. Each migration barrier counts from the lowest state in its own cell, so an interface that binds the mover can have a higher one than the crystal and still carry more. A migration barrier leaves out the cost of forming the defect. Antisites weren't sought beside a guest, while one of the host's own defects stands for any small group that was found with that atom less or more. Guests weren't tried inside the liner or cap. This sort missed its lab check, of activation energies along wires' interfaces. Differences between liners or caps were off by 0.39 eV, or 128% of their measured size. Real liners and caps are often amorphous, and ours are crystals. "], "members": [{"member": "C in place of Si, with one Si vacancy", "note": "For C in place of Si, with one Si vacancy, at the interface: in its lowest form the two sides have sheared by 0.4 Å, which one defect couldn't do to a wide interface, so its energy depends on the cell's coverage.", "r²SCAN": -3.88, "PBEsol": -4.31, "RPBE": -4.04}, {"member": "Al in place of Si, with one Si vacancy", "r²SCAN": -3.8, "PBEsol": -3.97, "RPBE": -3.71}, {"member": "the Si vacancy", "r²SCAN": -2.41, "PBEsol": -2.61, "RPBE": -2.43}, {"member": "P in place of Si, with one Si vacancy", "r²SCAN": -2.65, "PBEsol": -2.81, "RPBE": -2.68}, {"member": "S in place of Si, with one Si vacancy", "note": "For S in place of Si, with one Si vacancy, at the interface: its highest hop along [110] moves 5 atoms at once, by 7.2 Å in all, in a cell only 8.2 Å wide, so its barrier may depend on that width.", "r²SCAN": -2.81, "PBEsol": -2.76, "RPBE": -2.78}, {"member": "Cl in place of Si, with one Si vacancy", "r²SCAN": -3.75, "PBEsol": -3.47, "RPBE": -3.62}, {"member": "the Ti vacancy", "r²SCAN": -2.19, "PBEsol": -1.87, "RPBE": -2.1}, {"member": "As in place of Si, with one Si vacancy", "r²SCAN": -2.4, "PBEsol": -2.57, "RPBE": -2.4}, {"member": "Sb in place of Si, with one Si vacancy", "r²SCAN": -2.71, "PBEsol": -3.01, "RPBE": -2.71}], "agreement": {"margin": 0.05, "all methods": {"on_each_member's_sign": {"agree": 9, "disagree": 0}, "on_each_pair's_order": {"agree": 31, "disagree": 1, "too_close_to_tell": 4}}, "PBEsol against r²SCAN": {"on_each_member's_sign": {"agree": 9, "disagree": 0}, "on_each_pair's_order": {"agree": 32, "disagree": 1, "too_close_to_tell": 3}, "mean_difference": -0.0867, "mean_absolute_difference_as_percent_of_the_mean_size": 7.8, "mean_absolute_difference_in_changes_between_members_as_percent_of_their_mean_size": 38.0}, "RPBE against r²SCAN": {"on_each_member's_sign": {"agree": 9, "disagree": 0}, "on_each_pair's_order": {"agree": 33, "disagree": 0, "too_close_to_tell": 3}, "mean_difference": 0.0144, "mean_absolute_difference_as_percent_of_the_mean_size": 2.1, "mean_absolute_difference_in_changes_between_members_as_percent_of_their_mean_size": 12.8}}}, {"quantity": "migration barrier in the easiest direction less the perfect crystal's, in eV", "methods_and_checks": ["r²SCAN forms and saddles in the DFT code, from a learned potential's search, with the other methods as single points on those structures, scaled to their own lattices. They're at 0 K, with one defect in a small periodic cell. Each migration barrier counts from the lowest state in its own cell, so an interface that binds the mover can have a higher one than the crystal and still carry more. A migration barrier leaves out the cost of forming the defect. Antisites weren't sought beside a guest, while one of the host's own defects stands for any small group that was found with that atom less or more. Guests weren't tried inside the liner or cap. This sort missed its lab check, of activation energies along wires' interfaces. Differences between liners or caps were off by 0.39 eV, or 128% of their measured size. Real liners and caps are often amorphous, and ours are crystals."], "members": [{"member": "C in place of Si, with one Si vacancy", "note": "For C in place of Si, with one Si vacancy, at the interface: in its lowest form the two sides have sheared by 0.4 Å, which one defect couldn't do to a wide interface, so its energy depends on the cell's coverage.", "r²SCAN": 1.16, "PBEsol": 1.24, "RPBE": 1.26}, {"member": "Al in place of Si, with one Si vacancy", "r²SCAN": 1.3, "PBEsol": 0.84, "RPBE": 1.19}, {"member": "the Si vacancy", "r²SCAN": 0.86, "PBEsol": 0.88, "RPBE": 0.87}, {"member": "P in place of Si, with one Si vacancy", "r²SCAN": 1.47, "PBEsol": 1.44, "RPBE": 1.46}, {"member": "S in place of Si, with one Si vacancy", "note": "For S in place of Si, with one Si vacancy, at the interface: its highest hop along [110] moves 5 atoms at once, by 7.2 Å in all, in a cell only 8.2 Å wide, so its barrier may depend on that width.", "r²SCAN": 1.37, "PBEsol": 1.15, "RPBE": 1.26}, {"member": "Cl in place of Si, with one Si vacancy", "r²SCAN": 1.54, "PBEsol": 1.1, "RPBE": 1.26}, {"member": "the Ti vacancy", "r²SCAN": -1.13, "PBEsol": -1.32, "RPBE": -1.1}, {"member": "As in place of Si, with one Si vacancy", "r²SCAN": 0.97, "PBEsol": 0.91, "RPBE": 0.91}, {"member": "Sb in place of Si, with one Si vacancy", "r²SCAN": 1.22, "PBEsol": 1.46, "RPBE": 1.33}], "agreement": {"margin": 0.05, "all methods": {"on_each_member's_sign": {"agree": 9, "disagree": 0}, "on_each_pair's_order": {"agree": 24, "disagree": 8, "too_close_to_tell": 4}}, "PBEsol against r²SCAN": {"on_each_member's_sign": {"agree": 9, "disagree": 0}, "on_each_pair's_order": {"agree": 24, "disagree": 8, "too_close_to_tell": 4}, "mean_difference": -0.118, "mean_absolute_difference_as_percent_of_the_mean_size": 15.8, "mean_absolute_difference_in_changes_between_members_as_percent_of_their_mean_size": 37.2}, "RPBE against r²SCAN": {"on_each_member's_sign": {"agree": 9, "disagree": 0}, "on_each_pair's_order": {"agree": 27, "disagree": 5, "too_close_to_tell": 4}, "mean_difference": -0.0356, "mean_absolute_difference_as_percent_of_the_mean_size": 7.4, "mean_absolute_difference_in_changes_between_members_as_percent_of_their_mean_size": 18.9}}}, {"quantity": "activation energy of that mover's dilute flux in the easiest direction less the perfect crystal's, in eV (with the segregation energy counted)", "methods_and_checks": ["r²SCAN forms and saddles in the DFT code, from a learned potential's search, with the other methods as single points on those structures, scaled to their own lattices. They're at 0 K, with one defect in a small periodic cell. Each migration barrier counts from the lowest state in its own cell, so an interface that binds the mover can have a higher one than the crystal and still carry more. A migration barrier leaves out the cost of forming the defect. Antisites weren't sought beside a guest, while one of the host's own defects stands for any small group that was found with that atom less or more. Guests weren't tried inside the liner or cap. This sort missed its lab check, of activation energies along wires' interfaces. Differences between liners or caps were off by 0.39 eV, or 128% of their measured size. Real liners and caps are often amorphous, and ours are crystals. "], "members": [{"member": "C in place of Si, with one Si vacancy", "note": "For C in place of Si, with one Si vacancy, at the interface: in its lowest form the two sides have sheared by 0.4 Å, which one defect couldn't do to a wide interface, so its energy depends on the cell's coverage.", "r²SCAN": -2.72, "PBEsol": -3.07, "RPBE": -2.78}, {"member": "Al in place of Si, with one Si vacancy", "r²SCAN": -2.5, "PBEsol": -3.13, "RPBE": -2.52}, {"member": "the Si vacancy", "r²SCAN": -1.55, "PBEsol": -1.73, "RPBE": -1.56}, {"member": "P in place of Si, with one Si vacancy", "r²SCAN": -1.18, "PBEsol": -1.36, "RPBE": -1.22}, {"member": "S in place of Si, with one Si vacancy", "note": "For S in place of Si, with one Si vacancy, at the interface: its highest hop along [110] moves 5 atoms at once, by 7.2 Å in all, in a cell only 8.2 Å wide, so its barrier may depend on that width.", "r²SCAN": -1.45, "PBEsol": -1.61, "RPBE": -1.51}, {"member": "Cl in place of Si, with one Si vacancy", "r²SCAN": -2.21, "PBEsol": -2.37, "RPBE": -2.35}, {"member": "the Ti vacancy", "r²SCAN": -3.32, "PBEsol": -3.19, "RPBE": -3.2}, {"member": "As in place of Si, with one Si vacancy", "r²SCAN": -1.43, "PBEsol": -1.66, "RPBE": -1.49}, {"member": "Sb in place of Si, with one Si vacancy", "r²SCAN": -1.49, "PBEsol": -1.55, "RPBE": -1.38}], "agreement": {"margin": 0.05, "all methods": {"on_each_member's_sign": {"agree": 9, "disagree": 0}, "on_each_pair's_order": {"agree": 31, "disagree": 2, "too_close_to_tell": 3}}, "PBEsol against r²SCAN": {"on_each_member's_sign": {"agree": 9, "disagree": 0}, "on_each_pair's_order": {"agree": 32, "disagree": 2, "too_close_to_tell": 2}, "mean_difference": -0.202, "mean_absolute_difference_as_percent_of_the_mean_size": 11.7, "mean_absolute_difference_in_changes_between_members_as_percent_of_their_mean_size": 26.7}, "RPBE against r²SCAN": {"on_each_member's_sign": {"agree": 9, "disagree": 0}, "on_each_pair's_order": {"agree": 32, "disagree": 1, "too_close_to_tell": 3}, "mean_difference": -0.0178, "mean_absolute_difference_as_percent_of_the_mean_size": 3.5, "mean_absolute_difference_in_changes_between_members_as_percent_of_their_mean_size": 11.1}}}]}